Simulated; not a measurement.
{"material": "P4₂/mnm FeF₂(001) on P4₂/mnm ZnSb₂O₆(100)", "family": "junctions of semiconductors and insulators", "design": {"substrate": "ZnSb2O6", "film": "FeF2", "fit": 1}, "method": "One abrupt interface between two stoichiometric slabs in vacuum, at 0 K, with the film strained to the substrate. Indices are on the axes of each space group's standard setting. Each crystal was relaxed beforehand in r²SCAN+rVV10 in VASP. The learned potential PET-MAD ranked its faces and endings, and with D3 chose the arrangement, and but for magnetic metals and some other magnets set the film's thinning and inner displacements and each slab's far face, which DFT holds as they are. r²SCAN+rVV10 in our DFT code (PAW, 480 eV, dipole correction) relaxed up to 6 Å on each side of the interface, and the same atoms of each slab alone, for up to three pairs of endings. The values are those of the pair with the highest work of separation less the cost of its two cuts, which is the potential's less what the bare slabs gain in DFT. Band edges are those of the unstrained bulk crystals in HSE06, plus any spin–orbit shift from r²SCAN in VASP, lined up by the atoms' potentials in each slab's middle, and followed to the interface along any field there.", "check_against_measurements": {"summary": "The valence offsets were compared with published measurements on 103 pairs, whatever face was measured, and the conduction offsets on 40, many of them derived from measured gaps. They were 0.91 and 0.93 eV off (root mean square). Half of the valence offsets were within 0.38 eV, but 19 missed by over 1 eV, and the worst by 3.9 eV. Sorted afterwards, those with a face that is said to be made neutral by a partly filled plane, or with a warning of a field, did no better than predicting no change, and those with a gap of over 6 eV were about 1.2 eV off. The work and the dipole are unchecked. About a fifth of the library was added after this comparison: most of its magnets, ordered alloys and semimetals, every crystal of over 24 atoms, and those with Pr, Nd or a noble gas.", "properties": {"valence offset": {"bar": "missed, with a mean error in a change of 0.92 eV, against a bar of 0.35 and 1.76 for predicting no change", "least_change_taken_as_resolved": "0.95 eV"}, "conduction offset": {"bar": "missed, with a mean error in a change of 0.70 eV, against a bar of 0.35 and 1.42 for predicting no change", "least_change_taken_as_resolved": "0.95 eV"}}}, "warnings": ["HSE06 can miss a magnet's gap by over 1 eV. It makes those of iron(III)'s and chromium(III)'s oxides too wide, and those of manganese(II)'s compounds too narrow.", "Nothing tests how far the two crystals would react in time, or whether this interface could be grown. Other faces, endings or oxygen contents can give very different values."], "caution": "Some of these results are doubtful; see the notes after them.", "substrate": {"formula": "ZnSb2O6", "space_group": "P4_2/mnm", "lattice_lengths_A": [4.668, 4.668, 9.299], "face": "(100)", "cells_in_the_ending": 1, "outer_planes_before_relaxing": "O₃, ZnSb₂ at 0.9 Å, O₃ at 1.8 Å, O₃ at 2.3 Å", "on_the_relaxed_bare_face": "each element's outermost atom lies at a depth of 0.0 Å for O, 0.8 Å for Zn and 1.1 Å for Sb", "hse06_gap_eV": 2.81, "r2scan_rvv10_gap_without_spin_orbit_coupling_eV": 1.65, "spin_orbit_coupling_included": true, "bare_ionisation_energy_eV": 9.42, "bare_electron_affinity_eV": 6.61}, "film": {"formula": "FeF2", "space_group": "P4_2/mnm", "lattice_lengths_A": [4.618, 4.618, 3.331], "face": "(001)", "cells_in_the_ending": 1, "outer_planes_before_relaxing": "FeF₂, FeF₂ at 1.7 Å", "on_the_relaxed_bare_face": "each element's outermost atom lies at a depth of 0.0 Å for F and 0.1 Å for Fe", "space_group_note": "The group is that without the spins. The cell was relaxed in a magnetic order of lower symmetry.", "note": "The lattice lengths are the unstrained crystal's, and the bare levels the strained film's.", "hse06_gap_eV": 3.71, "r2scan_rvv10_gap_without_spin_orbit_coupling_eV": 1.29, "spin_orbit_coupling_included": false, "bare_ionisation_energy_eV": 5.36, "bare_electron_affinity_eV": 1.65}, "fit": "2 cells of FeF₂(001) on 1 of ZnSb₂O₆(100), with [100] along [010], in 43.4 Å² and 156 atoms; the film is strained by +1.1% and +0.7% in the plane and −1.3% along its normal", "values": {"valence_offset_eV": 1.76, "conduction_offset_eV": 2.65, "work_of_separation_J_per_m2": 1.42, "shortest_distance_across_A": 1.86, "interface_dipole_eV": -2.31, "alignment": "staggered (type II), with the lower conduction edge in ZnSb₂O₆ and the higher valence edge in FeF₂"}, "standard_errors": {"valence_offset_eV": 0.2, "conduction_offset_eV": 0.2, "interface_dipole_eV": 0.2}, "definitions": {"valence_offset_eV": "The film's valence edge less the substrate's.", "conduction_offset_eV": "The film's conduction edge less the substrate's.", "work_of_separation_J_per_m2": "The energy to part the interface into two relaxed slabs, with the film still strained.", "shortest_distance_across_A": "The shortest distance between an atom of the substrate and one of the film.", "interface_dipole_eV": "How far joining raises the film's levels against the substrate's, from where a common vacuum level puts them.", "standard_errors": "Rough allowances for tied endings, a field in a slab, charge in r²SCAN's bands or a semimetal's gap on the k-mesh. They aren't statistical, and leave out the method's own error."}, "search": ["the learned potential PET-MAD, with D3's dispersion, relaxed 32 placings, and has a work of separation of 1.42 J/m² for this one", "ZnSb₂O₆ ends, before relaxing and in one cell of its face, in O₃, ZnSb₂ at 0.9 Å, O₃ at 1.8 Å, O₃ at 2.3 Å", "FeF₂ ends, before relaxing and in one cell of its face, in FeF₂, FeF₂ at 1.7 Å", "the potential has no spin, and was given Zn in place of Fe"], "other_endings": [], "bonding": "shortest distance across 1.86 Å (Fe–O, the film's atom first); contacts within 1.17 times their covalent radii and 0.7 Å of both atoms' shortest: Fe–O 6.9 per nm² at 1.86–2.27 Å, F–Sb 4.6 per nm² at 1.98–2.00 Å", "magnetism": ["bulk FeF₂ is antiferromagnetic, with 3.7 µB on Fe, which came lowest from 7 collinear starts in VASP's r²SCAN before it was relaxed; longer and non-collinear orders weren't tried, and the real crystal's may differ", "in our DFT code's spheres, which differ from VASP's, its magnetic atoms nearest the interface have 3.2 to 3.4 µB on Fe, against 3.2 µB on Fe at the bare face; inside the slab they have 3.4 µB on Fe", "FeF₂'s cells are counted as magnetic ones, and its slab's moments needn't cancel", "with spins started as in the bulk, the joined cell has 0.2 µB, and its parts 0.0"], "moments_of_the_structures_atoms_bohr_magnetons": [0.0, 0.0, 0.0, 0.0, 0.0, 0.0, 0.0, 0.0, 0.0, 0.0, 0.0, 0.0, 0.0, 0.0, 0.0, 0.0, 0.0, 0.0, 0.0, 0.0, 0.0, 0.0, 0.0, 0.0, 0.0, 0.0, 0.0, 0.0, 0.0, 0.0, 0.0, 0.0, 0.0, 0.0, 0.0, 0.0, 0.0, 0.0, 0.0, 0.0, 0.0, 0.0, 0.0, 0.0, 0.0, 0.0, 0.0, 0.0, 0.0, 0.0, 0.0, 0.0, 0.0, 0.0, 0.0, 0.0, 0.0, 0.0, 0.0, 0.0, 0.0, 0.01, 0.0, 0.0, 0.0, 0.01, 0.01, 0.0, 0.01, 0.02, 0.08, 0.08, -3.17, -0.04, -0.04, 3.36, -0.03, -0.03, -3.4, 0.01, 0.01, 3.41, -0.02, -0.02, -3.42, 0.01, 0.01, 3.42, -0.01, -0.01, -3.42, 0.01, 0.01, 3.42, -0.01, -0.01, -3.42, 0.01, 0.01, 3.42, -0.01, -0.01, -3.42, 0.01, 0.01, 3.41, -0.01, -0.02, -3.29, 0.02, 0.04, 3.41, 0.03, -0.02, -3.17, -0.04, -0.04, 3.36, -0.03, -0.03, -3.4, 0.01, 0.01, 3.41, -0.02, -0.02, -3.42, 0.01, 0.01, 3.42, -0.01, -0.01, -3.42, 0.01, 0.01, 3.42, -0.01, -0.01, -3.42, 0.01, 0.01, 3.42, -0.01, -0.01, -3.42, 0.01, 0.01, 3.41, -0.01, -0.01, -3.4, -0.0, 0.01, 3.23, 0.03, -0.01], "structure": {"cell_A": [[4.668, 0.0, 0.0], [0.0, 9.299, 0.0], [0.0, 0.0, 56.0]], "symbols": "O O O Zn Sb Sb O O O O O O Zn Sb Sb O O O O O O Zn Sb Sb O O O O O O Zn Sb Sb O O O O O O Zn Sb Sb O O O O O O Zn Sb Sb O O O O O O Zn Sb Sb O O O O O O Zn Sb Sb O O O Fe F F Fe F F Fe F F Fe F F Fe F F Fe F F Fe F F Fe F F Fe F F Fe F F Fe F F Fe F F Fe F F Fe F F Fe F F Fe F F Fe F F Fe F F Fe F F Fe F F Fe F F Fe F F Fe F F Fe F F Fe F F Fe F F Fe F F Fe F F", "substrate_atoms": 72, "positions_from_the_learned_potential_A": [[2.95, 6.35, 7.62], [2.94, 2.95, 7.62], [3.11, 0.0, 7.78], [2.57, 4.65, 8.46], [2.39, 1.57, 8.77], [2.39, 7.73, 8.77], [1.29, 9.3, 9.48], [1.24, 3.0, 9.56], [1.24, 6.3, 9.56], [3.66, 7.72, 10.23], [3.67, 1.58, 10.23], [3.71, 4.65, 10.18], [0.03, 0.0, 11.12], [4.65, 6.2, 11.06], [4.65, 3.1, 11.07], [0.89, 4.65, 11.94], [0.94, 1.61, 11.99], [0.95, 7.69, 11.99], [3.27, 6.25, 12.5], [3.27, 3.05, 12.5], [3.23, 0.0, 12.54], [2.33, 4.65, 13.42], [2.33, 1.56, 13.42], [2.33, 7.74, 13.42], [1.45, 0.0, 14.3], [1.4, 3.04, 14.35], [1.4, 6.26, 14.35], [3.74, 7.69, 14.82], [3.74, 1.61, 14.82], [3.78, 4.65, 14.87], [0.0, 0.0, 15.75], [0.0, 6.21, 15.75], [0.0, 3.09, 15.75], [0.88, 4.65, 16.64], [0.93, 1.61, 16.68], [0.93, 7.69, 16.68], [3.26, 6.26, 17.16], [3.26, 3.04, 17.16], [3.22, 0.0, 17.2], [2.33, 4.65, 18.09], [2.33, 1.56, 18.09], [2.33, 7.74, 18.09], [1.45, 0.0, 18.97], [1.4, 3.04, 19.02], [1.4, 6.26, 19.02], [3.74, 7.69, 19.49], [3.74, 1.61, 19.49], [3.78, 4.65, 19.53], [0.0, 0.0, 20.42], [0.0, 6.21, 20.42], [0.0, 3.09, 20.42], [0.89, 4.65, 21.29], [0.94, 1.6, 21.34], [0.94, 7.7, 21.32], [3.28, 6.27, 21.84], [3.27, 3.03, 21.84], [3.21, 0.01, 21.88], [2.32, 4.65, 22.72], [2.33, 1.56, 22.78], [2.32, 7.76, 22.75], [1.41, 9.3, 23.65], [1.37, 3.05, 23.64], [1.38, 6.27, 23.63], [3.68, 7.75, 24.21], [3.66, 1.59, 24.27], [3.75, 4.62, 24.14], [0.13, 9.25, 25.26], [4.61, 6.2, 25.0], [0.01, 3.1, 25.08], [0.83, 4.69, 25.94], [0.85, 1.63, 26.04], [0.76, 7.52, 26.16], [3.85, 4.15, 48.17], [0.46, 5.48, 48.38], [2.56, 2.82, 48.38], [1.51, 6.48, 46.91], [0.17, 3.25, 46.71], [2.86, 5.06, 46.71], [3.85, 4.15, 45.17], [0.55, 5.62, 45.24], [2.49, 2.68, 45.24], [1.51, 6.48, 43.65], [0.19, 3.34, 43.66], [2.84, 4.96, 43.65], [3.85, 4.15, 42.01], [0.5, 5.67, 42.01], [2.52, 2.64, 42.01], [1.51, 6.48, 40.37], [0.19, 3.34, 40.37], [2.84, 4.96, 40.37], [3.85, 4.15, 38.72], [0.5, 5.67, 38.72], [2.52, 2.64, 38.72], [1.51, 6.48, 37.08], [0.19, 3.34, 37.08], [2.84, 4.96, 37.08], [3.85, 4.15, 35.43], [0.5, 5.67, 35.43], [2.52, 2.64, 35.43], [1.51, 6.48, 33.79], [0.19, 3.34, 33.79], [2.84, 4.96, 33.79], [3.85, 4.15, 32.15], [0.5, 5.67, 32.15], [2.52, 2.64, 32.14], [1.47, 6.49, 30.57], [0.25, 3.39, 30.5], [2.79, 5.0, 30.72], [3.77, 4.25, 29.1], [0.17, 5.91, 29.01], [2.86, 2.38, 29.1], [1.56, 6.31, 27.46], [3.34, 3.12, 26.55], [2.14, 4.63, 28.24], [3.85, 8.8, 48.17], [0.46, 0.83, 48.38], [2.56, 7.47, 48.38], [1.51, 1.83, 46.91], [0.17, 7.9, 46.71], [2.86, 0.41, 46.71], [3.85, 8.8, 45.17], [0.55, 0.97, 45.24], [2.49, 7.33, 45.24], [1.51, 1.83, 43.65], [0.19, 7.99, 43.66], [2.84, 0.31, 43.65], [3.85, 8.8, 42.01], [0.5, 1.02, 42.01], [2.52, 7.29, 42.01], [1.51, 1.83, 40.37], [0.19, 7.99, 40.37], [2.84, 0.31, 40.37], [3.85, 8.8, 38.72], [0.5, 1.02, 38.72], [2.52, 7.29, 38.72], [1.51, 1.83, 37.08], [0.19, 7.99, 37.08], [2.84, 0.31, 37.08], [3.85, 8.8, 35.43], [0.5, 1.02, 35.43], [2.52, 7.29, 35.43], [1.51, 1.83, 33.79], [0.19, 7.99, 33.79], [2.84, 0.31, 33.79], [3.85, 8.8, 32.15], [0.5, 1.02, 32.15], [2.52, 7.29, 32.14], [1.51, 1.81, 30.58], [0.18, 8.03, 30.55], [2.84, 0.3, 30.61], [3.85, 8.85, 29.03], [0.71, 0.9, 28.94], [2.43, 7.38, 28.99], [2.09, 1.72, 27.43], [3.24, 6.11, 26.4], [3.25, 0.12, 27.28]], "relaxed_positions_A": [[2.95, 6.35, 7.62], [2.94, 2.95, 7.62], [3.11, 0.0, 7.78], [2.57, 4.65, 8.46], [2.39, 1.57, 8.77], [2.39, 7.73, 8.77], [1.29, 9.3, 9.48], [1.24, 3.0, 9.56], [1.24, 6.3, 9.56], [3.66, 7.72, 10.23], [3.67, 1.58, 10.23], [3.71, 4.65, 10.18], [0.03, 0.0, 11.12], [4.65, 6.2, 11.06], [4.65, 3.1, 11.07], [0.89, 4.65, 11.94], [0.94, 1.61, 11.99], [0.95, 7.69, 11.99], [3.27, 6.25, 12.5], [3.27, 3.05, 12.5], [3.23, 0.0, 12.54], [2.33, 4.65, 13.42], [2.33, 1.56, 13.42], [2.33, 7.74, 13.42], [1.45, 0.0, 14.3], [1.4, 3.04, 14.35], [1.4, 6.26, 14.35], [3.74, 7.69, 14.82], [3.74, 1.61, 14.82], [3.78, 4.65, 14.87], [0.0, 0.0, 15.75], [0.0, 6.21, 15.75], [0.0, 3.09, 15.75], [0.88, 4.65, 16.64], [0.93, 1.61, 16.68], [0.93, 7.69, 16.68], [3.26, 6.26, 17.16], [3.26, 3.04, 17.16], [3.22, 0.0, 17.2], [2.33, 4.65, 18.09], [2.33, 1.56, 18.09], [2.33, 7.74, 18.09], [1.45, 0.0, 18.97], [1.4, 3.04, 19.02], [1.4, 6.26, 19.02], [3.74, 7.69, 19.49], [3.74, 1.61, 19.49], [3.78, 4.65, 19.53], [0.0, 0.0, 20.42], [0.0, 6.21, 20.42], [0.0, 3.09, 20.42], [0.88, 4.65, 21.3], [0.93, 1.61, 21.36], [0.93, 7.7, 21.34], [3.29, 6.29, 21.86], [3.28, 3.03, 21.85], [3.22, 0.02, 21.9], [2.33, 4.66, 22.7], [2.32, 1.56, 22.78], [2.31, 7.77, 22.75], [1.4, 9.3, 23.66], [1.37, 3.06, 23.65], [1.37, 6.28, 23.64], [3.65, 7.75, 24.23], [3.64, 1.61, 24.28], [3.73, 4.63, 24.16], [0.06, 9.27, 25.24], [4.6, 6.21, 24.98], [0.01, 3.12, 25.06], [0.84, 4.71, 25.94], [0.84, 1.66, 26.04], [0.76, 7.53, 26.16], [3.87, 4.14, 48.31], [0.49, 5.47, 48.52], [2.59, 2.81, 48.52], [1.54, 6.47, 47.05], [0.2, 3.24, 46.85], [2.88, 5.05, 46.85], [3.87, 4.14, 45.31], [0.57, 5.61, 45.38], [2.51, 2.67, 45.38], [1.54, 6.47, 43.8], [0.22, 3.33, 43.8], [2.86, 4.95, 43.8], [3.87, 4.14, 42.15], [0.53, 5.66, 42.15], [2.55, 2.63, 42.15], [1.54, 6.47, 40.51], [0.22, 3.33, 40.51], [2.86, 4.95, 40.51], [3.87, 4.14, 38.86], [0.53, 5.66, 38.86], [2.55, 2.63, 38.86], [1.54, 6.47, 37.22], [0.22, 3.33, 37.22], [2.86, 4.95, 37.22], [3.87, 4.14, 35.58], [0.53, 5.66, 35.58], [2.55, 2.63, 35.58], [1.54, 6.47, 33.93], [0.22, 3.33, 33.93], [2.86, 4.95, 33.93], [3.87, 4.14, 32.29], [0.53, 5.66, 32.29], [2.55, 2.63, 32.29], [1.5, 6.5, 30.62], [0.31, 3.35, 30.53], [2.83, 5.03, 30.76], [3.81, 4.22, 29.05], [0.17, 5.93, 29.05], [2.89, 2.34, 29.1], [1.52, 6.28, 27.44], [3.39, 3.15, 26.59], [2.09, 4.6, 28.3], [3.87, 8.79, 48.31], [0.49, 0.82, 48.52], [2.59, 7.46, 48.52], [1.54, 1.82, 47.05], [0.2, 7.89, 46.85], [2.88, 0.4, 46.85], [3.87, 8.79, 45.31], [0.57, 0.96, 45.38], [2.51, 7.32, 45.38], [1.54, 1.82, 43.8], [0.22, 7.98, 43.8], [2.86, 0.3, 43.8], [3.87, 8.79, 42.15], [0.53, 1.01, 42.15], [2.55, 7.28, 42.15], [1.54, 1.82, 40.51], [0.22, 7.98, 40.51], [2.86, 0.3, 40.51], [3.87, 8.79, 38.86], [0.53, 1.01, 38.86], [2.55, 7.28, 38.86], [1.54, 1.82, 37.22], [0.22, 7.98, 37.22], [2.86, 0.3, 37.22], [3.87, 8.79, 35.58], [0.53, 1.01, 35.58], [2.55, 7.28, 35.58], [1.54, 1.82, 33.93], [0.22, 7.98, 33.93], [2.86, 0.3, 33.93], [3.87, 8.79, 32.29], [0.53, 1.01, 32.29], [2.55, 7.28, 32.29], [1.55, 1.77, 30.62], [0.21, 8.02, 30.64], [2.87, 0.27, 30.66], [3.88, 8.8, 28.95], [0.71, 0.8, 28.92], [2.46, 7.41, 28.97], [2.08, 1.72, 27.41], [3.26, 6.1, 26.43], [3.32, 0.1, 27.14]], "largest_force_eV_per_A": 0.046}, "notes_on_the_results": {"warnings": ["The slab of ZnSb₂O₆ carries a field, by which its levels are put 0.24 eV lower at the interface than in its middle. The values are less sure for that.", "The slab of FeF₂ carries a field, by which its levels are put 0.27 eV higher at the interface than in its middle. The values are less sure for that.", "In r²SCAN's narrower gaps the two crystals' bands overlap, so charge that passes between them may make the offsets too small.", "FeF₂'s d shells can be filled in several ways of nearly equal energy, and no lower one was sought, in the bulk or in a slab. Its gap and the work are less sure for that.", "The joined cell has rearranged, moving an atom of F in FeF₂ by 2.6 Å, and another search could end elsewhere.", "The crystals have begun to react or mix, and the values include that. These atoms have lost at least half of their shortest bonds to their own crystal, and are bonded to the other: 2 F of FeF₂ (from Fe to Sb).", "In the joined cell, through much of the slab of FeF₂, some distances between neighbours have changed by about 0.3 Å beyond any strain, so it may no longer have the structure that is named."]}, "run_times": ["structure search with the learned potential PET-MAD and D3 (156 atoms): 781 s on 16 vCPUs (AMD EPYC).", "r²SCAN+rVV10 potentials and edges of a bulk crystal in our DFT code, 2 runs (6 to 18 atoms): 6 to 7 s each on 16 vCPUs (AMD EPYC).", "HSE06 band edges of a bulk crystal in our DFT code, 2 runs (6 to 18 atoms): 8 to 11 s each on 16 vCPUs (AMD EPYC).", "r²SCAN+rVV10 relaxation of a slab in our DFT code, 3 runs (72 to 156 atoms): 54 to 1,673 s each on 16 vCPUs (AMD EPYC).", "r²SCAN+rVV10 single point of a slab in our DFT code, 3 runs (72 to 156 atoms): 28 to 607 s each on 16 vCPUs (AMD EPYC)."]}